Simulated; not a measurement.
{"material": "Fm-3m K₂PdCl₆(100) on C2/c SrSiO₃(10-1)", "family": "junctions of semiconductors and insulators", "design": {"substrate": "SrSiO3", "film": "K2PdCl6", "fit": 1}, "method": "One abrupt interface between two stoichiometric slabs in vacuum, at 0 K, with the film strained to the substrate. Indices are on the axes of each space group's standard setting. Each crystal was relaxed beforehand in r²SCAN+rVV10 in VASP. The learned potential PET-MAD ranked its faces and endings, and with D3 chose the arrangement, and but for magnetic metals and some other magnets set the film's thinning and inner displacements and each slab's far face, which DFT holds as they are. r²SCAN+rVV10 in our DFT code (PAW, 480 eV, dipole correction) relaxed up to 6 Å on each side of the interface, and the same atoms of each slab alone, for up to three pairs of endings. The values are those of the pair with the highest work of separation less the cost of its two cuts, which is the potential's less what the bare slabs gain in DFT. Band edges are those of the unstrained bulk crystals in HSE06, plus any spin–orbit shift from r²SCAN in VASP, lined up by the atoms' potentials in each slab's middle, and followed to the interface along any field there.", "check_against_measurements": {"summary": "The valence offsets were compared with published measurements on 103 pairs, whatever face was measured, and the conduction offsets on 40, many of them derived from measured gaps. They were 0.91 and 0.93 eV off (root mean square). Half of the valence offsets were within 0.38 eV, but 19 missed by over 1 eV, and the worst by 3.9 eV. Sorted afterwards, those with a face that is said to be made neutral by a partly filled plane, or with a warning of a field, did no better than predicting no change, and those with a gap of over 6 eV were about 1.2 eV off. The work and the dipole are unchecked. About a fifth of the library was added after this comparison: most of its magnets, ordered alloys and semimetals, every crystal of over 24 atoms, and those with Pr, Nd or a noble gas.", "properties": {"valence offset": {"bar": "missed, with a mean error in a change of 0.92 eV, against a bar of 0.35 and 1.76 for predicting no change", "least_change_taken_as_resolved": "0.95 eV"}, "conduction offset": {"bar": "missed, with a mean error in a change of 0.70 eV, against a bar of 0.35 and 1.42 for predicting no change", "least_change_taken_as_resolved": "0.95 eV"}}}, "known_limit": "Our DFT code often warns that a k-mesh, which is shifted off Γ, lacks the crystal's symmetry. For 107 bulk crystals with that warning, the HSE06 gaps were within 0.1 eV of VASP's. Its effect on the slabs is untested.", "warnings": ["Only those faces of SrSiO₃ that have small cells were tried, so it may have one of lower energy.", "Nothing tests how far the two crystals would react in time, or whether this interface could be grown. Other faces, endings or oxygen contents can give very different values."], "caution": "Some of these results are doubtful; see the notes after them.", "substrate": {"formula": "SrSiO3", "space_group": "C2/c", "lattice_lengths_A": [12.29, 7.119, 10.878], "face": "(10-1)", "cells_in_the_ending": 1, "outer_planes_before_relaxing": "O₂, Sr₂ at 1.0 Å, Si₂O₂ at 1.5 Å, O₄ at 1.7 Å", "on_the_relaxed_bare_face": "each element's outermost atom lies at a depth of 0.0 Å for O, 1.0 Å for Sr and 1.2 Å for Si", "hse06_gap_eV": 6.46, "r2scan_rvv10_gap_without_spin_orbit_coupling_eV": 5.24, "spin_orbit_coupling_included": true, "bare_ionisation_energy_eV": 8.01, "bare_electron_affinity_eV": 1.55}, "film": {"formula": "K2PdCl6", "space_group": "Fm-3m", "lattice_lengths_A": [9.62, 9.62, 9.62], "face": "(100)", "cells_in_the_ending": 1, "outer_planes_before_relaxing": "KCl, PdCl₄ at 2.4 Å (the cut goes through a plane of K₂Cl₂, and leaves it partly filled, with KCl)", "on_the_relaxed_bare_face": "each element's outermost atom lies at a depth of 0.0 Å for Cl, 0.4 Å for K and 2.3 Å for Pd", "note": "The lattice lengths are the unstrained crystal's, and the bare levels the strained film's.", "hse06_gap_eV": 2.14, "r2scan_rvv10_gap_without_spin_orbit_coupling_eV": 1.23, "spin_orbit_coupling_included": true, "bare_ionisation_energy_eV": 6.65, "bare_electron_affinity_eV": 4.51}, "fit": "2 cells of K₂PdCl₆(100) on 1 of SrSiO₃(10-1), with [011] along [010], in 93.2 Å² and 210 atoms; the film is strained by +4.7% and −3.8% in the plane and −0.2% along its normal", "values": {"valence_offset_eV": -0.13, "conduction_offset_eV": -4.45, "work_of_separation_J_per_m2": 0.5, "shortest_distance_across_A": 2.62, "interface_dipole_eV": -1.49, "alignment": "between types I and II, as the two valence edges are nearly level"}, "standard_errors": {}, "definitions": {"valence_offset_eV": "The film's valence edge less the substrate's.", "conduction_offset_eV": "The film's conduction edge less the substrate's.", "work_of_separation_J_per_m2": "The energy to part the interface into two relaxed slabs, with the film still strained.", "shortest_distance_across_A": "The shortest distance between an atom of the substrate and one of the film.", "interface_dipole_eV": "How far joining raises the film's levels against the substrate's, from where a common vacuum level puts them."}, "search": ["the learned potential PET-MAD, with D3's dispersion, relaxed 32 placings, and has a work of separation of 0.58 J/m² for this one", "SrSiO₃ ends, before relaxing and in one cell of its face, in O₂, Sr₂ at 1.0 Å, Si₂O₂ at 1.5 Å, O₄ at 1.7 Å", "K₂PdCl₆ ends, before relaxing and in one cell of its face, in KCl, PdCl₄ at 2.4 Å (the cut goes through a plane of K₂Cl₂, and leaves it partly filled, with KCl)"], "other_endings": [], "bonding": "shortest distance across 2.62 Å (K–O, the film's atom first); contacts within 1.17 times their covalent radii and 0.7 Å of both atoms' shortest: K–O 6.4 per nm² at 2.62–3.09 Å, Cl–Sr 2.1 per nm² at 3.09 Å, K–Si 2.1 per nm² at 3.21 Å", "structure": {"cell_A": [[7.119, 0.0, 0.0], [0.0, 13.089, 0.0], [0.0, 0.0, 57.6]], "symbols": "O O Sr Sr Si Si O O O O O O Sr Sr Si Si O O O O O O O O Si Si Sr Sr O O O O Sr Sr Si Si O O O O O O Sr Sr Si Si O O O O O O O O Si Si Sr Sr O O O O Sr Sr Si Si O O O O O O Sr Sr Si Si O O O O O O O O Si Si Sr Sr O O O O Sr Sr Si Si O O O O O O Sr Sr Si Si O O O O O O O O Si Si Sr Sr O O K Cl Pd Cl Cl Cl Cl Cl K K Cl Pd Cl Cl Cl Cl Cl K K Cl Pd Cl Cl Cl Cl Cl K K Cl Pd Cl Cl Cl Cl Cl K K Cl Pd Cl Cl Cl Cl Cl K K Cl Pd Cl Cl Cl Cl Cl K K Cl Pd Cl Cl Cl Cl Cl K K Cl Pd Cl Cl Cl Cl Cl K K Cl Pd Cl Cl Cl Cl Cl K K Cl Pd Cl Cl Cl Cl Cl K", "substrate_atoms": 120, "positions_from_the_learned_potential_A": [[2.65, 4.01, 6.94], [0.9, 10.55, 6.94], [1.97, 8.63, 7.93], [1.6, 2.08, 7.93], [3.2, 4.84, 8.15], [0.36, 11.38, 8.15], [5.82, 11.33, 8.38], [4.86, 4.78, 8.38], [6.6, 2.72, 8.62], [4.08, 9.27, 8.61], [2.85, 6.38, 8.49], [0.72, 12.92, 8.48], [5.45, 0.61, 9.5], [5.22, 7.15, 9.5], [4.81, 10.46, 9.36], [5.87, 3.92, 9.36], [0.96, 10.53, 9.51], [2.6, 3.99, 9.51], [0.64, 8.01, 10.11], [2.92, 1.47, 10.11], [4.05, 11.57, 10.23], [6.63, 5.03, 10.23], [4.9, 3.1, 10.47], [5.78, 9.64, 10.47], [0.3, 9.5, 10.62], [3.26, 2.95, 10.62], [1.66, 5.89, 10.93], [1.9, 12.43, 10.93], [6.48, 0.15, 11.59], [4.2, 6.7, 11.59], [0.67, 10.09, 12.05], [2.89, 3.55, 12.05], [5.4, 4.48, 12.64], [5.28, 11.02, 12.64], [6.82, 0.88, 12.96], [3.86, 7.42, 12.96], [2.21, 7.3, 13.15], [1.35, 0.75, 13.15], [3.1, 11.91, 13.3], [0.46, 5.36, 13.3], [6.44, 2.38, 13.34], [4.24, 8.92, 13.34], [1.78, 9.74, 14.18], [1.78, 3.2, 14.18], [1.19, 6.47, 14.18], [2.37, 13.02, 14.18], [4.5, 6.47, 14.18], [6.18, 13.02, 14.18], [4.24, 4.02, 15.02], [6.44, 10.56, 15.02], [0.46, 7.58, 15.06], [3.1, 1.03, 15.06], [1.35, 12.19, 15.22], [2.21, 5.64, 15.22], [3.86, 5.52, 15.4], [6.82, 12.07, 15.4], [5.28, 1.92, 15.73], [5.4, 8.46, 15.73], [2.9, 9.34, 16.34], [0.66, 2.79, 16.34], [4.22, 6.25, 16.77], [6.46, 12.8, 16.77], [1.84, 0.58, 17.39], [1.72, 7.13, 17.39], [3.26, 10.07, 17.71], [0.3, 3.52, 17.71], [5.77, 3.4, 17.9], [4.91, 9.95, 17.9], [6.66, 8.01, 18.06], [4.02, 1.47, 18.06], [2.88, 11.57, 18.09], [0.68, 5.03, 18.09], [5.34, 5.85, 18.93], [5.34, 12.39, 18.93], [4.75, 2.57, 18.93], [5.93, 9.12, 18.93], [0.94, 2.57, 18.93], [2.62, 9.12, 18.93], [0.68, 0.12, 19.77], [2.88, 6.67, 19.77], [4.02, 3.68, 19.81], [6.66, 10.23, 19.81], [4.91, 8.29, 19.97], [5.77, 1.75, 19.97], [0.3, 1.62, 20.15], [3.26, 8.17, 20.15], [1.72, 11.12, 20.53], [1.84, 4.58, 20.52], [6.51, 5.61, 21.04], [4.17, 12.15, 21.04], [0.64, 2.34, 21.53], [2.92, 8.89, 21.53], [5.47, 9.66, 22.21], [5.21, 3.11, 22.21], [6.83, 6.15, 22.51], [3.85, 12.69, 22.51], [2.19, 12.55, 22.68], [1.37, 6.0, 22.67], [3.06, 4.03, 22.81], [0.5, 10.57, 22.81], [6.5, 7.61, 23.06], [4.18, 1.06, 23.06], [1.64, 1.86, 23.69], [1.92, 8.4, 23.69], [1.21, 11.68, 23.72], [2.35, 5.13, 23.72], [4.53, 11.59, 23.54], [6.15, 5.05, 23.54], [4.31, 9.23, 24.59], [6.37, 2.69, 24.59], [0.41, 12.76, 24.55], [3.15, 6.22, 24.55], [1.29, 4.27, 24.65], [2.27, 10.81, 24.65], [3.94, 10.77, 24.87], [6.74, 4.23, 24.87], [5.17, 7.1, 25.51], [5.52, 0.56, 25.52], [4.35, 11.62, 26.13], [6.33, 5.08, 26.13], [1.76, 11.5, 50.28], [1.76, 1.68, 50.66], [1.78, 1.68, 48.31], [0.11, 0.06, 48.27], [3.44, 9.84, 48.29], [0.09, 9.82, 48.28], [3.46, 0.08, 48.29], [1.79, 1.68, 46.0], [5.34, 1.68, 45.95], [1.78, 11.5, 45.8], [5.33, 11.5, 45.79], [5.34, 11.5, 43.47], [3.67, 9.89, 43.47], [7.01, 0.02, 43.46], [3.66, 0.02, 43.47], [7.01, 9.89, 43.47], [5.34, 11.5, 41.15], [1.78, 11.5, 41.09], [5.34, 1.68, 41.04], [1.78, 1.68, 40.99], [1.78, 1.68, 38.67], [0.11, 0.07, 38.67], [3.45, 9.84, 38.67], [0.1, 9.83, 38.67], [3.45, 0.07, 38.67], [1.78, 1.68, 36.35], [5.34, 1.68, 36.3], [1.78, 11.5, 36.24], [5.34, 11.5, 36.19], [5.34, 11.5, 33.87], [3.67, 9.89, 33.87], [7.01, 0.02, 33.87], [3.66, 0.02, 33.87], [7.01, 9.89, 33.87], [5.34, 11.5, 31.53], [1.83, 11.48, 31.73], [5.07, 1.69, 31.38], [1.04, 1.64, 31.16], [1.55, 1.69, 28.92], [6.92, 0.17, 28.47], [3.66, 9.81, 28.62], [0.4, 9.86, 29.4], [3.18, 0.06, 29.35], [1.19, 8.27, 26.65], [1.79, 11.58, 27.11], [1.76, 4.96, 50.28], [1.76, 8.22, 50.66], [1.78, 8.22, 48.31], [0.11, 6.6, 48.27], [3.44, 3.3, 48.29], [0.09, 3.28, 48.28], [3.46, 6.63, 48.29], [1.79, 8.23, 46.0], [5.34, 8.23, 45.95], [1.78, 4.96, 45.8], [5.33, 4.96, 45.79], [5.34, 4.96, 43.47], [3.67, 3.34, 43.47], [7.01, 6.57, 43.46], [3.66, 6.56, 43.47], [7.01, 3.35, 43.47], [5.34, 4.96, 41.15], [1.78, 4.96, 41.09], [5.34, 8.23, 41.04], [1.78, 8.23, 40.99], [1.78, 8.23, 38.67], [0.11, 6.62, 38.67], [3.45, 3.3, 38.67], [0.1, 3.29, 38.67], [3.45, 6.62, 38.67], [1.78, 8.23, 36.35], [5.34, 8.23, 36.3], [1.78, 4.96, 36.24], [5.34, 4.96, 36.19], [5.34, 4.96, 33.87], [3.67, 3.34, 33.87], [7.01, 6.57, 33.87], [3.66, 6.56, 33.87], [7.01, 3.35, 33.87], [5.33, 4.96, 31.53], [1.73, 4.94, 31.73], [5.6, 8.23, 31.39], [2.5, 8.17, 31.17], [2.0, 8.23, 28.93], [0.37, 6.6, 29.35], [3.14, 3.33, 29.39], [7.0, 3.25, 28.57], [3.76, 6.72, 28.47], [2.37, 1.71, 26.65], [1.77, 5.04, 27.11]], "relaxed_positions_A": [[2.65, 4.01, 6.94], [0.9, 10.55, 6.94], [1.97, 8.63, 7.93], [1.6, 2.08, 7.93], [3.2, 4.84, 8.15], [0.36, 11.38, 8.15], [5.82, 11.33, 8.38], [4.86, 4.78, 8.38], [6.6, 2.72, 8.62], [4.08, 9.27, 8.61], [2.85, 6.38, 8.49], [0.72, 12.92, 8.48], [5.45, 0.61, 9.5], [5.22, 7.15, 9.5], [4.81, 10.46, 9.36], [5.87, 3.92, 9.36], [0.96, 10.53, 9.51], [2.6, 3.99, 9.51], [0.64, 8.01, 10.11], [2.92, 1.47, 10.11], [4.05, 11.57, 10.23], [6.63, 5.03, 10.23], [4.9, 3.1, 10.47], [5.78, 9.64, 10.47], [0.3, 9.5, 10.62], [3.26, 2.95, 10.62], [1.66, 5.89, 10.93], [1.9, 12.43, 10.93], [6.48, 0.15, 11.59], [4.2, 6.7, 11.59], [0.67, 10.09, 12.05], [2.89, 3.55, 12.05], [5.4, 4.48, 12.64], [5.28, 11.02, 12.64], [6.82, 0.88, 12.96], [3.86, 7.42, 12.96], [2.21, 7.3, 13.15], [1.35, 0.75, 13.15], [3.1, 11.91, 13.3], [0.46, 5.36, 13.3], [6.44, 2.38, 13.34], [4.24, 8.92, 13.34], [1.78, 9.74, 14.18], [1.78, 3.2, 14.18], [1.19, 6.47, 14.18], [2.37, 13.02, 14.18], [4.5, 6.47, 14.18], [6.18, 13.02, 14.18], [4.24, 4.02, 15.02], [6.44, 10.56, 15.02], [0.46, 7.58, 15.06], [3.1, 1.03, 15.06], [1.35, 12.19, 15.22], [2.21, 5.64, 15.22], [3.86, 5.52, 15.4], [6.82, 12.07, 15.4], [5.28, 1.92, 15.73], [5.4, 8.46, 15.73], [2.9, 9.34, 16.34], [0.66, 2.79, 16.34], [4.22, 6.25, 16.77], [6.46, 12.8, 16.77], [1.84, 0.58, 17.39], [1.72, 7.13, 17.39], [3.26, 10.07, 17.71], [0.3, 3.52, 17.71], [5.77, 3.4, 17.9], [4.91, 9.95, 17.9], [6.66, 8.01, 18.06], [4.02, 1.47, 18.06], [2.88, 11.57, 18.09], [0.68, 5.03, 18.09], [5.34, 5.85, 18.93], [5.34, 12.39, 18.93], [4.75, 2.57, 18.93], [5.93, 9.12, 18.93], [0.94, 2.57, 18.93], [2.62, 9.12, 18.93], [0.68, 0.12, 19.77], [2.88, 6.67, 19.77], [4.02, 3.68, 19.81], [6.66, 10.23, 19.81], [4.91, 8.29, 19.97], [5.77, 1.75, 19.97], [0.3, 1.62, 20.15], [3.26, 8.17, 20.15], [1.73, 11.12, 20.48], [1.83, 4.58, 20.48], [6.49, 5.56, 21.05], [4.19, 12.11, 21.05], [0.64, 2.35, 21.54], [2.92, 8.89, 21.54], [5.46, 9.68, 22.17], [5.21, 3.14, 22.17], [6.82, 6.14, 22.5], [3.86, 12.68, 22.5], [2.2, 12.54, 22.67], [1.36, 6.0, 22.67], [3.06, 4.01, 22.81], [0.5, 10.56, 22.81], [6.49, 7.61, 23.05], [4.18, 1.06, 23.05], [1.65, 1.87, 23.65], [1.9, 8.41, 23.65], [1.22, 11.67, 23.71], [2.34, 5.12, 23.71], [4.54, 11.62, 23.57], [6.14, 5.07, 23.57], [4.32, 9.23, 24.58], [6.36, 2.69, 24.58], [0.44, 12.76, 24.56], [3.12, 6.22, 24.56], [1.28, 4.26, 24.65], [2.28, 10.8, 24.66], [3.94, 10.76, 24.88], [6.74, 4.21, 24.88], [5.19, 7.07, 25.38], [5.49, 0.53, 25.38], [4.34, 11.6, 26.15], [6.34, 5.06, 26.15], [1.76, 11.51, 50.27], [1.76, 1.69, 50.65], [1.78, 1.69, 48.3], [0.11, 0.07, 48.25], [3.44, 9.85, 48.28], [0.09, 9.83, 48.27], [3.46, 0.09, 48.28], [1.79, 1.69, 45.99], [5.34, 1.69, 45.94], [1.78, 11.51, 45.79], [5.33, 11.51, 45.78], [5.34, 11.51, 43.46], [3.67, 9.9, 43.45], [7.01, 0.03, 43.45], [3.66, 0.03, 43.46], [7.01, 9.9, 43.46], [5.34, 11.51, 41.14], [1.78, 11.51, 41.08], [5.34, 1.69, 41.03], [1.78, 1.69, 40.98], [1.78, 1.69, 38.66], [0.11, 0.08, 38.66], [3.45, 9.85, 38.66], [0.1, 9.84, 38.66], [3.45, 0.08, 38.66], [1.78, 1.69, 36.34], [5.34, 1.69, 36.29], [1.78, 11.51, 36.23], [5.34, 11.51, 36.18], [5.34, 11.51, 33.86], [3.67, 9.9, 33.86], [7.01, 0.03, 33.86], [3.66, 0.03, 33.86], [7.01, 9.9, 33.86], [5.34, 11.51, 31.53], [1.83, 11.49, 31.65], [5.15, 1.69, 31.29], [1.15, 1.66, 31.24], [1.58, 1.71, 28.98], [6.94, 0.19, 28.6], [3.63, 9.85, 28.73], [0.35, 9.87, 29.37], [3.2, 0.07, 29.34], [1.34, 8.29, 26.69], [1.78, 11.61, 27.1], [1.76, 4.97, 50.27], [1.76, 8.23, 50.65], [1.78, 8.23, 48.3], [0.11, 6.61, 48.25], [3.44, 3.31, 48.28], [0.09, 3.28, 48.27], [3.46, 6.64, 48.28], [1.79, 8.24, 45.99], [5.34, 8.24, 45.94], [1.78, 4.96, 45.79], [5.33, 4.96, 45.78], [5.34, 4.96, 43.46], [3.67, 3.35, 43.45], [7.01, 6.58, 43.45], [3.66, 6.57, 43.46], [7.01, 3.36, 43.46], [5.34, 4.96, 41.14], [1.78, 4.96, 41.08], [5.34, 8.24, 41.03], [1.78, 8.24, 40.98], [1.78, 8.24, 38.66], [0.11, 6.62, 38.66], [3.45, 3.3, 38.66], [0.1, 3.3, 38.66], [3.45, 6.63, 38.66], [1.78, 8.24, 36.34], [5.34, 8.24, 36.29], [1.78, 4.96, 36.23], [5.34, 4.97, 36.18], [5.34, 4.96, 33.86], [3.67, 3.35, 33.86], [7.01, 6.58, 33.86], [3.66, 6.57, 33.86], [7.01, 3.36, 33.86], [5.34, 4.96, 31.53], [1.73, 4.94, 31.65], [5.52, 8.24, 31.29], [2.39, 8.19, 31.25], [1.98, 8.25, 28.99], [0.35, 6.61, 29.33], [3.2, 3.33, 29.37], [7.04, 3.3, 28.7], [3.74, 6.74, 28.61], [2.23, 1.74, 26.68], [1.79, 5.07, 27.09]], "largest_force_eV_per_A": 0.024}, "notes_on_the_results": {"warnings": ["K₂PdCl₆'s bare levels, and so the dipole, are those of its partly filled plane, and may be far from a real surface's. So may the line-up, where the crystals hardly bond."]}, "run_times": ["structure search with the learned potential PET-MAD and D3 (210 atoms): 974 s on 16 vCPUs (AMD EPYC).", "r²SCAN+rVV10 potentials and edges of a bulk crystal in our DFT code, 2 runs (9 to 30 atoms): 6 to 16 s each on 16 vCPUs (AMD EPYC).", "HSE06 band edges of a bulk crystal in our DFT code (30 atoms): 9 s on 60 vCPUs (AMD EPYC).", "HSE06 band edges of a bulk crystal in our DFT code (9 atoms): 10 s on 16 vCPUs (AMD EPYC).", "r²SCAN+rVV10 relaxation of a slab in our DFT code, 3 runs (90 to 210 atoms): 179 to 708 s each on 16 vCPUs (AMD EPYC, Intel Xeon).", "r²SCAN+rVV10 single point of a slab in our DFT code, 3 runs (90 to 210 atoms): 64 to 349 s each on 16 vCPUs (AMD EPYC, Intel Xeon)."]}